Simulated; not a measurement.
{"material": "P2₁/m V₂O₅(001) on R-3 MgPSe₃(0001)", "family": "junctions of semiconductors and insulators", "design": {"substrate": "MgPSe3", "film": "V2O5", "fit": 1}, "method": "One abrupt interface between two stoichiometric slabs in vacuum, at 0 K, with the film strained to the substrate. Each crystal was relaxed beforehand in r²SCAN+rVV10 in VASP. The learned potential PET-MAD ranked its faces and endings, and with D3 chose the arrangement, and but for a ferromagnet set the film's thinning and inner displacements and each slab's far face, which DFT holds as they are. r²SCAN+rVV10 in our DFT code (PAW, 480 eV, dipole correction) relaxed up to 6 Å on each side of the interface, and the same atoms of each slab alone, for up to three pairs of endings. The values are those of the pair with the highest work of separation less what its two cuts cost in the potential. Band edges are those of the unstrained bulk crystals in HSE06, plus any spin–orbit shift from r²SCAN in VASP, lined up by the atoms' potentials in each slab's middle, and followed to the interface along any field there.", "check_against_measurements": {"summary": "The valence offsets were compared with published measurements on 103 pairs, whatever face was measured, and the conduction offsets on 40, many of them derived from measured gaps. They were 0.91 and 0.93 eV off (root mean square). Half of the valence offsets were within 0.38 eV, but 19 missed by over 1 eV, and the worst by 3.9 eV. Sorted afterwards, those with a face that is said to be made neutral by a partly filled plane, or with a warning of a field, did no better than predicting no change, and those with a gap of over 6 eV were about 1.2 eV off. The work and the dipole are unchecked. About a fifth of the library was added after this comparison: most of its magnets, ordered alloys and semimetals, every crystal of over 24 atoms, and those with Pr, Nd or a noble gas.", "properties": {"valence offset": {"bar": "missed, with a mean error in a change of 0.92 eV, against a bar of 0.35 and 1.76 for predicting no change", "least_change_taken_as_resolved": "0.95 eV"}, "conduction offset": {"bar": "missed, with a mean error in a change of 0.70 eV, against a bar of 0.35 and 1.42 for predicting no change", "least_change_taken_as_resolved": "0.95 eV"}}}, "known_limit": "Our DFT code often warns that a k-mesh, which is shifted off Γ, lacks the crystal's symmetry. For 107 bulk crystals with that warning, the HSE06 gaps were within 0.1 eV of VASP's. Its effect on the slabs is untested.", "warnings": ["Nothing tests whether the two crystals would react, or whether this interface could be grown. Other faces, endings or oxygen contents can give very different values."], "caution": "Some of these results are doubtful; see the notes after them.", "substrate": {"formula": "MgPSe3", "space_group": "R-3", "lattice_lengths_A": [6.392, 6.392, 20.19], "face": "(0001)", "cells_in_the_ending": 1, "outer_planes_before_relaxing": "Se₃, P at 0.6 Å, Mg₂ at 1.7 Å, P at 2.8 Å", "hse06_gap_eV": 3.0, "spin_orbit_coupling_included": true, "bare_ionisation_energy_eV": 6.61, "bare_electron_affinity_eV": 3.61}, "film": {"formula": "V2O5", "space_group": "P2_1/m", "lattice_lengths_A": [6.248, 3.549, 6.996], "face": "(001)", "cells_in_the_ending": 1, "outer_planes_before_relaxing": "O, VO at 1.5 Å, O₂ at 2.2 Å, V at 2.8 Å", "hse06_gap_eV": 2.83, "spin_orbit_coupling_included": false, "bare_ionisation_energy_eV": 9.74, "bare_electron_affinity_eV": 6.91}, "fit": "3 cells of V₂O₅(001) on 2 of MgPSe₃(0001), with [100] along [1-210], in 70.8 Å² and 186 atoms; the film is strained by +4.0% and +2.3% in the plane and −2.6% along its normal", "values": {"valence_offset_eV": -2.17, "conduction_offset_eV": -2.34, "work_of_separation_J_per_m2": 0.2, "shortest_distance_across_A": 3.1, "interface_dipole_eV": 0.96, "alignment": "staggered (type II), with the lower conduction edge in V₂O₅ and the higher valence edge in MgPSe₃"}, "standard_errors": {"valence_offset_eV": 0.2, "conduction_offset_eV": 0.2}, "definitions": {"valence_offset_eV": "The film's valence edge less the substrate's.", "conduction_offset_eV": "The film's conduction edge less the substrate's.", "work_of_separation_J_per_m2": "The energy to part the interface into two relaxed slabs, with the film still strained.", "shortest_distance_across_A": "The shortest distance between an atom of the substrate and one of the film.", "interface_dipole_eV": "How far joining raises the film's levels against the substrate's, from where a common vacuum level puts them.", "standard_errors": "Rough allowances for tied endings, a field in a slab or charge in r²SCAN's bands. They aren't statistical, and leave out the method's own error."}, "search": ["the learned potential PET-MAD, with D3's dispersion, relaxed 32 placings, and has a work of separation of 0.33 J/m² for this one", "MgPSe₃ ends, before relaxing and in one cell of its face, in Se₃, P at 0.6 Å, Mg₂ at 1.7 Å, P at 2.8 Å", "V₂O₅ ends, before relaxing and in one cell of its face, in O, VO at 1.5 Å, O₂ at 2.2 Å, V at 2.8 Å"], "other_endings": [], "bonding": "shortest distance across 3.10 Å (O–Se, the film's atom first); contacts within 1.17 times their covalent radii and 0.7 Å of both atoms' shortest: none", "structure": {"cell_A": [[6.392, 0.0, 0.0], [0.0, 11.071, 0.0], [0.0, 0.0, 53.76]], "symbols": "Se Se Se P Mg Mg P Se Se Se Se Se Se P Mg Mg P Se Se Se Se Se Se P Mg Mg P Se Se Se Se Se Se P Mg Mg P Se Se Se Se Se Se P Mg Mg P Se Se Se Se Se Se P Mg Mg P Se Se Se O O V O O V O O V O O V O O O O V O O V O O V O O V O O O O V O O V O O V O O V O O O O V O O V O O V O O V O O O O V O O V O O V O O V O O O O V O O V O O V O O V O O O O V O O V O O V O O V O O O O V O O V O O V O O V O O O O V O O V O O V O O V O O", "substrate_atoms": 60, "positions_from_the_learned_potential_A": [[4.24, 3.67, 7.13], [4.25, 0.02, 7.13], [1.08, 1.84, 7.13], [3.19, 1.84, 7.74], [6.39, 3.69, 8.84], [6.39, 0.0, 8.86], [3.2, 1.85, 9.95], [2.15, 0.02, 10.55], [2.13, 3.67, 10.55], [5.3, 1.86, 10.56], [1.04, 1.84, 13.84], [4.27, 3.72, 13.84], [1.09, 5.51, 13.84], [0.0, 0.0, 14.44], [3.2, 1.85, 15.53], [0.0, 3.69, 15.58], [3.2, 5.54, 16.66], [2.16, 3.7, 17.26], [5.32, 1.82, 17.26], [2.11, 0.02, 17.26], [1.06, 5.5, 20.52], [1.07, 1.86, 20.52], [4.28, 3.67, 20.54], [0.0, 3.67, 21.13], [3.19, 5.52, 22.29], [3.19, 1.83, 22.3], [6.39, 3.68, 23.34], [5.37, 1.84, 23.94], [5.36, 5.51, 23.94], [2.09, 3.68, 23.98], [1.05, 9.21, 7.13], [1.05, 5.55, 7.13], [4.28, 7.37, 7.13], [6.39, 7.38, 7.74], [3.19, 9.23, 8.84], [3.19, 5.54, 8.86], [6.39, 7.38, 9.95], [5.34, 5.55, 10.55], [5.33, 9.2, 10.55], [2.11, 7.39, 10.56], [4.23, 7.37, 13.84], [1.07, 9.26, 13.84], [4.28, 11.05, 13.84], [3.2, 5.54, 14.44], [6.39, 7.38, 15.53], [3.2, 9.23, 15.58], [6.39, 11.07, 16.66], [5.36, 9.23, 17.26], [2.12, 7.35, 17.26], [5.3, 5.56, 17.26], [4.22, 11.05, 20.52], [4.23, 7.38, 20.52], [1.07, 9.2, 20.5], [3.18, 9.21, 21.12], [6.38, 11.06, 22.21], [6.38, 7.36, 22.22], [3.18, 9.21, 23.33], [2.11, 7.4, 23.93], [2.1, 11.02, 23.93], [5.3, 9.21, 23.89], [0.42, 1.8, 46.63], [2.62, 1.79, 45.25], [0.82, 1.8, 45.12], [0.75, 11.04, 44.54], [5.22, 1.83, 44.46], [3.72, 1.89, 43.86], [3.42, 11.01, 43.52], [1.33, 1.82, 42.91], [1.03, 10.93, 42.58], [5.91, 11.01, 42.02], [3.99, 1.79, 41.9], [3.91, 10.98, 41.32], [2.13, 11.05, 41.19], [0.33, 1.9, 39.84], [4.33, 10.94, 39.81], [2.52, 1.79, 38.46], [0.72, 1.84, 38.32], [0.66, 11.03, 37.74], [5.11, 1.74, 37.66], [3.61, 1.91, 37.06], [3.31, 11.03, 36.69], [1.29, 1.81, 36.14], [1.0, 10.94, 35.78], [5.89, 0.03, 35.18], [3.95, 1.81, 35.1], [3.89, 11.0, 34.52], [2.1, 11.05, 34.38], [0.29, 1.9, 33.03], [4.29, 10.94, 33.0], [2.48, 1.82, 31.64], [0.69, 1.87, 31.52], [0.62, 11.06, 30.94], [5.09, 1.81, 30.83], [3.58, 1.81, 30.26], [3.26, 11.04, 29.89], [1.2, 1.84, 29.31], [0.91, 10.95, 28.99], [5.79, 11.02, 28.41], [3.85, 1.82, 28.3], [3.75, 11.05, 27.74], [1.98, 11.07, 27.55], [4.24, 0.0, 26.24], [0.42, 5.5, 46.63], [2.62, 5.48, 45.25], [0.82, 5.49, 45.12], [0.75, 3.66, 44.54], [5.22, 5.52, 44.46], [3.72, 5.58, 43.86], [3.42, 3.63, 43.52], [1.33, 5.51, 42.91], [1.03, 3.55, 42.58], [5.91, 3.63, 42.02], [3.99, 5.48, 41.9], [3.91, 3.6, 41.32], [2.13, 3.67, 41.19], [0.33, 5.59, 39.84], [4.33, 3.56, 39.81], [2.52, 5.48, 38.46], [0.72, 5.53, 38.32], [0.66, 3.65, 37.74], [5.11, 5.43, 37.66], [3.61, 5.6, 37.06], [3.31, 3.65, 36.69], [1.29, 5.5, 36.14], [1.0, 3.56, 35.78], [5.89, 3.72, 35.18], [3.95, 5.5, 35.1], [3.89, 3.62, 34.52], [2.1, 3.67, 34.38], [0.29, 5.59, 33.03], [4.29, 3.56, 33.0], [2.48, 5.51, 31.64], [0.68, 5.56, 31.52], [0.62, 3.68, 30.94], [5.09, 5.51, 30.83], [3.58, 5.5, 30.26], [3.27, 3.66, 29.89], [1.2, 5.53, 29.31], [0.9, 3.57, 28.99], [5.79, 3.64, 28.41], [3.85, 5.51, 28.3], [3.74, 3.67, 27.74], [1.98, 3.68, 27.55], [4.21, 3.67, 26.24], [0.42, 9.19, 46.63], [2.62, 9.17, 45.25], [0.82, 9.18, 45.12], [0.75, 7.35, 44.54], [5.22, 9.21, 44.46], [3.72, 9.28, 43.86], [3.42, 7.32, 43.52], [1.33, 9.2, 42.91], [1.03, 7.24, 42.58], [5.91, 7.32, 42.02], [3.99, 9.17, 41.9], [3.91, 7.29, 41.32], [2.13, 7.36, 41.19], [0.33, 9.28, 39.84], [4.33, 7.25, 39.81], [2.52, 9.17, 38.46], [0.72, 9.22, 38.32], [0.66, 7.34, 37.74], [5.11, 9.12, 37.66], [3.61, 9.29, 37.06], [3.31, 7.34, 36.69], [1.29, 9.19, 36.14], [1.0, 7.25, 35.78], [5.89, 7.41, 35.18], [3.95, 9.19, 35.1], [3.89, 7.31, 34.52], [2.1, 7.36, 34.38], [0.29, 9.28, 33.03], [4.29, 7.25, 33.0], [2.48, 9.2, 31.64], [0.68, 9.25, 31.52], [0.62, 7.37, 30.94], [5.09, 9.19, 30.82], [3.57, 9.19, 30.26], [3.27, 7.35, 29.89], [1.21, 9.22, 29.31], [0.91, 7.26, 28.99], [5.79, 7.33, 28.41], [3.85, 9.2, 28.29], [3.76, 7.36, 27.74], [1.99, 7.37, 27.55], [4.24, 7.34, 26.24]], "relaxed_positions_A": [[4.24, 3.67, 7.13], [4.25, 0.02, 7.13], [1.08, 1.84, 7.13], [3.19, 1.84, 7.74], [6.39, 3.69, 8.84], [6.39, 0.0, 8.86], [3.2, 1.85, 9.95], [2.15, 0.02, 10.55], [2.13, 3.67, 10.55], [5.3, 1.86, 10.56], [1.04, 1.84, 13.84], [4.27, 3.72, 13.84], [1.09, 5.51, 13.84], [0.0, 0.0, 14.44], [3.2, 1.85, 15.53], [0.0, 3.69, 15.58], [3.2, 5.54, 16.66], [2.16, 3.7, 17.26], [5.32, 1.82, 17.26], [2.11, 0.02, 17.26], [1.07, 5.5, 20.52], [1.09, 1.86, 20.52], [4.29, 3.66, 20.54], [0.01, 3.68, 21.13], [3.21, 5.52, 22.27], [3.2, 1.83, 22.29], [6.41, 3.68, 23.35], [5.38, 1.83, 23.95], [5.37, 5.51, 23.95], [2.11, 3.68, 23.98], [1.05, 9.21, 7.13], [1.05, 5.55, 7.13], [4.28, 7.37, 7.13], [6.39, 7.38, 7.74], [3.19, 9.23, 8.84], [3.19, 5.54, 8.86], [6.39, 7.38, 9.95], [5.34, 5.55, 10.55], [5.33, 9.2, 10.55], [2.11, 7.39, 10.56], [4.23, 7.37, 13.84], [1.07, 9.26, 13.84], [4.28, 11.05, 13.84], [3.2, 5.54, 14.44], [6.39, 7.38, 15.53], [3.2, 9.23, 15.58], [6.39, 11.07, 16.66], [5.36, 9.23, 17.26], [2.12, 7.35, 17.26], [5.3, 5.56, 17.26], [4.22, 11.05, 20.52], [4.25, 7.39, 20.51], [1.09, 9.2, 20.5], [3.19, 9.21, 21.12], [6.39, 11.06, 22.2], [6.39, 7.37, 22.22], [3.19, 9.21, 23.34], [2.12, 7.4, 23.94], [2.11, 11.02, 23.94], [5.31, 9.22, 23.9], [0.39, 1.8, 46.65], [2.59, 1.79, 45.27], [0.79, 1.8, 45.15], [0.72, 11.03, 44.56], [5.19, 1.83, 44.48], [3.68, 1.89, 43.88], [3.38, 11.01, 43.54], [1.3, 1.81, 42.93], [0.99, 10.93, 42.6], [5.87, 11.0, 42.04], [3.96, 1.78, 41.92], [3.88, 10.98, 41.34], [2.1, 11.04, 41.21], [0.29, 1.89, 39.86], [4.29, 10.94, 39.83], [2.48, 1.79, 38.48], [0.69, 1.84, 38.34], [0.63, 11.02, 37.76], [5.07, 1.73, 37.68], [3.58, 1.9, 37.08], [3.28, 11.02, 36.71], [1.26, 1.81, 36.16], [0.97, 10.93, 35.8], [5.86, 0.02, 35.2], [3.92, 1.81, 35.12], [3.86, 10.99, 34.54], [2.06, 11.04, 34.4], [0.26, 1.89, 33.05], [4.26, 10.94, 33.02], [2.46, 1.83, 31.68], [0.65, 1.86, 31.54], [0.61, 11.07, 30.97], [5.07, 1.8, 30.86], [3.55, 1.76, 30.3], [3.24, 11.06, 29.91], [1.22, 1.84, 29.36], [0.92, 10.96, 29.0], [5.8, 11.03, 28.43], [3.85, 1.83, 28.32], [3.78, 11.06, 27.77], [1.98, 11.07, 27.59], [4.24, 0.01, 26.27], [0.39, 5.49, 46.65], [2.59, 5.48, 45.27], [0.79, 5.49, 45.15], [0.72, 3.65, 44.56], [5.19, 5.52, 44.48], [3.68, 5.58, 43.88], [3.38, 3.63, 43.54], [1.3, 5.5, 42.93], [0.99, 3.55, 42.6], [5.87, 3.62, 42.04], [3.96, 5.47, 41.92], [3.88, 3.6, 41.34], [2.1, 3.66, 41.21], [0.29, 5.58, 39.86], [4.29, 3.56, 39.83], [2.48, 5.48, 38.48], [0.69, 5.53, 38.34], [0.63, 3.64, 37.76], [5.07, 5.42, 37.68], [3.58, 5.59, 37.08], [3.28, 3.64, 36.71], [1.26, 5.5, 36.16], [0.97, 3.55, 35.8], [5.86, 3.71, 35.2], [3.92, 5.5, 35.12], [3.86, 3.61, 34.54], [2.06, 3.66, 34.4], [0.26, 5.58, 33.05], [4.26, 3.56, 33.02], [2.46, 5.52, 31.68], [0.65, 5.56, 31.54], [0.61, 3.69, 30.97], [5.07, 5.49, 30.86], [3.55, 5.44, 30.3], [3.24, 3.67, 29.91], [1.22, 5.53, 29.36], [0.91, 3.58, 29.01], [5.79, 3.65, 28.43], [3.85, 5.52, 28.32], [3.77, 3.68, 27.77], [1.98, 3.69, 27.59], [4.22, 3.67, 26.26], [0.39, 9.18, 46.65], [2.59, 9.17, 45.27], [0.79, 9.18, 45.15], [0.72, 7.34, 44.56], [5.19, 9.21, 44.48], [3.68, 9.27, 43.88], [3.38, 7.32, 43.54], [1.3, 9.2, 42.93], [0.99, 7.24, 42.6], [5.87, 7.31, 42.04], [3.96, 9.16, 41.92], [3.88, 7.29, 41.34], [2.1, 7.35, 41.21], [0.29, 9.28, 39.86], [4.29, 7.25, 39.83], [2.48, 9.17, 38.48], [0.69, 9.22, 38.34], [0.63, 7.33, 37.76], [5.07, 9.11, 37.68], [3.58, 9.28, 37.08], [3.28, 7.33, 36.71], [1.26, 9.19, 36.16], [0.97, 7.24, 35.8], [5.86, 7.4, 35.2], [3.92, 9.19, 35.12], [3.86, 7.3, 34.54], [2.06, 7.35, 34.4], [0.26, 9.28, 33.05], [4.26, 7.25, 33.02], [2.47, 9.21, 31.67], [0.65, 9.25, 31.54], [0.61, 7.38, 30.97], [5.07, 9.18, 30.85], [3.55, 9.14, 30.29], [3.24, 7.37, 29.91], [1.22, 9.22, 29.36], [0.92, 7.27, 29.0], [5.8, 7.34, 28.43], [3.85, 9.21, 28.31], [3.78, 7.37, 27.77], [1.98, 7.38, 27.59], [4.24, 7.34, 26.27]], "largest_force_eV_per_A": 0.024}, "notes_on_the_results": {"warnings": ["In r²SCAN's narrower gaps the two crystals' bands overlap, so charge that passes between them may make the offsets too small."]}, "run_times": ["structure search with the learned potential PET-MAD and D3 (186 atoms): 562 s on 16 vCPUs (AMD EPYC).", "r²SCAN+rVV10 potentials and edges of a bulk crystal in our DFT code, 2 runs (10 to 14 atoms): 6 to 7 s each on 16 vCPUs (AMD EPYC).", "HSE06 band edges of a bulk crystal in our DFT code, 2 runs (10 to 14 atoms): 11 to 19 s each on 16 vCPUs (AMD EPYC, Intel Xeon).", "r²SCAN+rVV10 relaxation of a slab in our DFT code, 3 runs (60 to 186 atoms): 33 to 671 s each on 16 vCPUs (AMD EPYC).", "r²SCAN+rVV10 single point of a slab in our DFT code, 3 runs (60 to 186 atoms): 33 to 297 s each on 16 vCPUs (AMD EPYC)."]}